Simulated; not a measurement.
{"formula": "LaZnSi2", "space_group": "I4_1/amd", "property": "Bader charges", "method": {"name": "r²SCAN, with Bader's analysis of the density", "program": "our DFT code", "known_error": "In our tests on over 100 crystals, our DFT code's and VASP's mean charges of an element differed by 0.01 e in the median, and by about 0.3 e at most, in perchlorates, where our DFT code's match a calculation with all the electrons."}, "notes": ["A Bader charge is not an oxidation state: in a salt it's usually smaller, and in an alloy it also counts how the atoms share the space.", "Our own script averages the atoms' charges, and gives any maximum of the density on a bond between two like atoms of a non-metal or metalloid to those atoms.", "Electrons between the atoms, as in an electride, count as an atom's unless the density has a maximum there."], "structure": {"origin_choice": 2, "cell": {"a": 4.224, "c": 35.661}, "sites": [["La", "8e", 0, 0.25, 0.301], ["Zn", "8e", 0, 0.25, 0.1258], ["Si", "8e", 0, 0.25, 0.7653], ["Si", "8e", 0, 0.25, 0.8308]], "relaxed_in": "r²SCAN", "starting_structure": "a guess, made by putting other elements into another crystal's structure, and relaxing or resizing it with learned potentials"}, "values": {"mean_charges_e": {"La": 1.41, "Zn": 0.05, "Si": -0.73}, "mean_basin_volumes_Å3": {"La": 21.9, "Zn": 16.4, "Si": 20.7}}, "ground_state": {"method": "r²SCAN", "program": "our DFT code", "energy_above_hull_meV_per_atom": 63, "magnetic_order": "none"}, "run_times": {"this_property": ["Our DFT code, r²SCAN single point with Bader charges (16 atoms, 288 k-points): 41 s on 4 vCPUs (AMD EPYC)."]}}